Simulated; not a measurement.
{"formula": "Ca4SiBr4", "space_group": "C2/m", "property": "orbital make-up of the electronic states", "method": {"name": "r²SCAN+rVV10, with Löwdin's projections of the states", "program": "our DFT code", "known_error": "In our tests on 61 crystals, our DFT code and VASP agreed within 0.05 eV on a centre and 1 point on a share nine times in ten, but another choice of orbitals often changes a share by 10 to 60% of itself, and typically moves a centre by 0.1 eV, or by 0.3 for an early metal's d and 0.7 for a metal's p."}, "notes": ["Our DFT code projects the states on free atoms' orbitals, made orthogonal by Löwdin's method, and our own script averages over energy, so counts and shares are approximate.", "A shell's centre is the mean energy of the middle 80% of its filled states, over all its element's atoms, and its marks are the means around their 10% and 90% points. Its count includes its share of the bonds, so a formally empty shell has one too.", "Energies are from the valence-band top, and states are counted down to −17 eV. A shell may have gaps between its marks, so its centre is a mean and needn't be a level. Weight in a distant band can pull a mark far out, and the centre too.", "The shares of the highest filled and the lowest empty state are means over any states that are degenerate with them. Those within 0.3 eV can differ, since a flatter band nearby can outweigh that state.", "The rest of the states lies in shells that aren't named, such as most elements' outer s, or in no orbital, as between the atoms. Most metals' empty p shells aren't projected on, so their neighbours' counts and shares take in part of that weight.", "The empty d shell of Ca is projected on for the shares, and not for the counts.", "The d shell of Ca is wide enough to take in part of the neighbours' states, so its weight in the filled states can be too high.", "These states are calculated without spin–orbit coupling, which would split Br 4p."], "caution": "The crystal's structure or ground state is in some doubt; see the notes after the results.", "values": {"filled_shells": {"Si 3p": {"electrons_per_atom": 4.6, "centre_eV": -1.07, "lower_mark_eV": -1.6, "upper_mark_eV": -0.5}, "Br 4p": {"electrons_per_atom": 5.7, "centre_eV": -5.48, "lower_mark_eV": -6.2, "upper_mark_eV": -4.8}}, "shares_within_0.3_eV_of_the_valence_band_top_percent": {"Si 3p": 57, "Ca 3d": 40, "Br 4p": 1, "the rest": 3}, "shares_within_0.3_eV_of_the_conduction_band_bottom_percent": {"Ca 3d": 89, "Br 4p": 1, "Si 3p": 1, "the rest": 8}, "shares_of_the_highest_filled_state_percent": {"Si 3p": 59, "Ca 3d": 39, "Br 4p": 1, "the rest": 1}, "shares_of_the_lowest_empty_state_percent": {"Ca 3d": 90, "Br 4p": 1, "the rest": 9}}, "structure": {"cell": {"a": 14.185, "b": 4.28, "c": 10.211, "beta": 119.26}, "sites": [["Ca", "4i", 0.1864, 0, 0.2833], ["Ca", "4i", 0.4153, 0, 0.0988], ["Si", "2a", 0, 0, 0], ["Br", "4i", 0.1972, 0, 0.7969], ["Br", "4i", 0.3856, 0, 0.5834]], "relaxed_in": "r²SCAN+rVV10", "starting_structure": "a guess, made by putting other elements into another crystal's structure, and relaxing or resizing it with learned potentials"}, "ground_state": {"method": "r²SCAN+rVV10", "program": "our DFT code", "energy_above_hull_meV_per_atom": 0, "magnetic_order": "none"}, "notes_on_the_results": {"notes": ["The remaining notes are on the crystal's structure and ground state.", "At its size, the gap in r²SCAN+rVV10 is typically 20 to 40% too narrow, by our tests, and can be under half the real one."]}, "run_times": {"this_property": ["Our DFT code, r²SCAN+rVV10 single point with density of states, 2 runs (9 atoms, 8×8×8 k-mesh, 14×14×14 k-mesh for the density of states): 52 s to 1.9 min each on 16 vCPUs.", "Of these, the runs added for the analysis of the shells (methods run: r²SCAN+rVV10) used 14 vCPU-minutes.", "Of these, the runs added for the analysis of the band edges (methods run: r²SCAN+rVV10) used 30 vCPU-minutes.", "A calculation may also rest on runs that weren't added for it."]}}